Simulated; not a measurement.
{"property": "energy of slip along a plane", "host": "CoSn", "host_structure": "CoSn-type", "slip": "slip by [0 0 0 1] on (0 1 -1 0)", "series": ["The slip by [0 0 0 1] on (0 1 -1 0) in CoSn-type crystals", "Slip in CoSn-type CoSn"], "definition": "It's the generalised stacking-fault energy: the excess over the perfect crystal, for each unit of area, as the crystal above a plane slips on that below. Its highest value is the unstable fault energy, and isn't a dislocation's Peierls barrier. On the straight path the atoms and the cell relax only along the normal. Its second half mirrors its first. No atom relaxes along the vector, and the plane keeps its smallest cell, so a lower route may exist. This slip was chosen for its wide gap and short vector, and needn't be one that the crystal uses. Where the plane has unlike gaps between its layers of atoms, the curve is for one of them, which the structure shows.", "method": "r²SCAN, with plane waves and PAW, in a leaning periodic cell of 30 atoms with no vacuum, and one slip plane in its 23 Å. The learned potential PET-MAD mapped 165 shifts, up to 1.5 Å to either side of the straight path, in each of 2 gaps between atomic planes, and chose the gap. It found no route over 4% lower, and r²SCAN's top fell by under 2% when it was shaken and freed sideways. The plane waves faded out smoothly about a cutoff of 510 eV, with Gaussian smearing of 0.2 eV, and energies are taken to zero width. It was relaxed on 8×6×2 (generalised) k-points, and its energy is on 13×11×2 (generalised). The DFT code's search for lower electronic states ran on each final structure, and included magnetic ones. PBEsol, RPBE and LDA repeated the highest points as single points on r²SCAN's structures, at 390, 390 and 390 eV. The structures were scaled by 0.996 for PBEsol, 1.019 for RPBE and 0.986 for LDA, which brings the pure host to that functional's own volume. There is no spin–orbit coupling, and no vibration or temperature. Neighbours are listed out to 3.15 Å, or to 1.22 times the nearest one's distance if that is more.", "known_errors": "The energy of slip hasn't been checked against measurements. Cells half as long again moved six curves' tops by 0.3% on average. A search on a wider grid, with about four times the points, found no lower unbroken path for any of 20 curves drawn at random.", "doubts": ["Some of these results are doubtful; see the notes after them."], "geometry_r2SCAN": {"vector_in_the_printed_cells_ang": [-4.19, 0.0, 0.0], "its_length_ang": 4.19, "gap_between_the_atomic_planes_ang": 1.512}, "straight_path": {"highest_energy_mJ_per_m2": {"r2SCAN": 1793, "PBEsol": 1897, "RPBE": 1499, "LDA": 1968}, "agreement": "The methods agree on the sign. They span 469, or 26% of their mean size.", "its_share_of_the_vector": 0.5, "steepest_slope_r2SCAN_GPa": 15.71, "curve_r2SCAN": {"share_of_the_vector": [0.062, 0.125, 0.188, 0.25, 0.312, 0.375, 0.438, 0.5], "energy_mJ_per_m2": [138, 474, 879, 1261, 1531, 1685, 1766, 1793], "restoring_stress_GPa": [9.92, 14.83, 15.56, 13.04, 7.76, 4.22, 1.84, 0.0], "expansion_along_the_normal_ang": [0.01, 0.06, 0.13, 0.28, 0.53, 0.73, 0.85, 0.89], "shortest_distance_across_the_plane_ang": ["Co–Sn 2.43", "Co–Sn 2.36", "Co–Sn 2.34", "Co–Sn 2.36", "Co–Sn 2.39", "Co–Sn 2.43", "Co–Sn 2.45", "Co–Sn 2.46"]}, "at_the_highest_point_r2SCAN": {"on_the_coarser_mesh_mJ_per_m2": 1799, "nearest_inequivalent_atoms": [{"element": "Sn", "height_ang": -2.58, "neighbours_ang": "2 Co at 2.500, 4 Co at 2.626, 2 Sn at 3.072", "bader_charge_e": 0.33}, {"element": "Sn", "height_ang": -1.24, "neighbours_ang": "2 Co at 2.594, 2 Co at 2.620", "bader_charge_e": 0.28}, {"element": "Co", "height_ang": -1.22, "neighbours_ang": "1 Sn at 2.457, 2 Sn at 2.500, 2 Co at 2.606, 2 Sn at 2.620", "bader_charge_e": -0.31}, {"element": "Sn", "height_ang": 1.24, "neighbours_ang": "1 Co at 2.457, 4 Co at 2.621, 2 Sn at 2.988", "bader_charge_e": 0.2}, {"element": "Co", "height_ang": 2.11, "neighbours_ang": "1 Co at 2.493, 2 Sn at 2.534, 1 Sn at 2.556, 2 Co at 2.620, 2 Sn at 2.621", "bader_charge_e": -0.28}, {"element": "Sn", "height_ang": 2.67, "neighbours_ang": "4 Co at 2.534, 2 Co at 2.611, 2 Sn at 2.988, 1 Sn at 3.072", "bader_charge_e": 0.28}], "cell_ang": [[4.19, 0.0, 0.0], [0.0, 5.239, 0.0], [-2.095, -2.62, 23.581]], "atoms_ang": ["Sn 2.095 2.620 0.732", "Co 0.000 1.310 1.488", "Co 0.000 3.929 1.488", "Sn 2.095 0.000 2.250", "Co 0.000 0.000 3.762", "Sn 0.000 2.620 3.746", "Sn 2.095 0.000 5.286", "Co 0.000 3.929 6.000", "Co 0.000 1.310 6.000", "Sn 2.095 2.620 6.890", "Co 0.000 2.620 8.253", "Sn 0.000 0.000 8.239", "Sn 0.000 2.620 10.711", "Co 2.095 1.310 11.583", "Co 2.095 3.929 11.583", "Sn 0.000 0.000 12.147", "Co 2.095 0.000 13.705", "Sn 2.095 2.620 13.778", "Sn 0.000 0.000 15.219", "Co 2.095 -1.310 15.992", "Co 2.095 1.310 15.992", "Sn 0.000 2.620 16.756", "Co 2.095 2.620 18.260", "Sn 2.095 0.000 18.273", "Sn 0.000 2.620 19.780", "Co 2.095 1.310 20.532", "Co 2.095 -1.310 20.532", "Sn 0.000 0.000 21.289", "Co 2.095 0.000 22.800", "Sn 2.095 2.620 22.802"]}}, "perfect_crystal_r2SCAN": {"space_group": "P6/mmm (191)", "unstrained_cell_to_which_the_indices_refer": {"a_ang": 5.239, "b_ang": 5.239, "c_ang": 4.19, "alpha": 90.0, "beta": 90.0, "gamma": 120.0}, "bulk_modulus_at_fixed_shape_and_sites_GPa": 143, "atoms": [{"element": "Sn", "neighbours_ang": "6 Co at 2.584, 3 Sn at 3.025", "bader_charge_e": 0.3}, {"element": "Co", "neighbours_ang": "4 Sn at 2.584, 4 Co at 2.620, 2 Sn at 2.620", "bader_charge_e": -0.34}, {"element": "Sn", "neighbours_ang": "6 Co at 2.620", "bader_charge_e": 0.41}]}, "notes_on_the_results": {"doubts": ["In r²SCAN the DFT code warned of unfinished_magnetic_search.", "For 6 of the structures r²SCAN's search found a state with moments on most atoms of an element, of up to 1.5 μB, and up to 14.0 meV an atom lower. The host isn't a magnet, so that was taken as the functional's error, and the state without spin is given."]}, "run_times": ["r²SCAN relaxation of the perfect crystal, in the DFT code (6 atoms): 287 s on 8 vCPUs (AMD EPYC).", "a search of paths of slip on the learned potential PET-MAD (18 atoms): 74 s on 16 vCPUs (AMD EPYC).", "r²SCAN single points of the perfect crystal, in the DFT code (30 atoms): 5,311 s on 8 vCPUs (AMD EPYC).", "r²SCAN relaxations and single points along a slip, in the DFT code, 9 runs (30 atoms): 2,463 to 6,126 s each on 16 vCPUs (AMD EPYC, AMD EPYC 9755, Intel Xeon).", "PBEsol search for the perfect crystal's volume, in the DFT code (6 atoms): 16 s on 8 vCPUs (AMD EPYC).", "PBEsol single points on r²SCAN's structures, in the DFT code (30 atoms): 351 s on 16 vCPUs (Intel Xeon).", "RPBE search for the perfect crystal's volume, in the DFT code (6 atoms): 21 s on 8 vCPUs (AMD EPYC).", "RPBE single points on r²SCAN's structures, in the DFT code (30 atoms): 2,698 s on 16 vCPUs (Intel Xeon).", "LDA search for the perfect crystal's volume, in the DFT code (6 atoms): 15 s on 8 vCPUs (AMD EPYC).", "LDA single points on r²SCAN's structures, in the DFT code (30 atoms): 714 s on 16 vCPUs (Intel Xeon)."]}